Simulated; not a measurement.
{"formula": "Sr2CeCu2Se5", "space_group": "C2/m", "property": "orbital make-up of the electronic states", "method": {"name": "r²SCAN, with Löwdin's projections of the states", "program": "our DFT code", "known_error": "In our tests on 61 crystals, our DFT code and VASP agreed within 0.05 eV on a centre and 1 point on a share nine times in ten, but another choice of orbitals often changes a share by 10 to 60% of itself, and typically moves a centre by 0.1 eV, or by 0.3 for an early metal's d and 0.7 for a metal's p."}, "notes": ["Our DFT code projects the states on free atoms' orbitals, made orthogonal by Löwdin's method, and our own script averages over energy, so counts and shares are approximate.", "A shell's centre is the mean energy of the middle 80% of its filled states, over all its element's atoms, and its marks are the means around their 10% and 90% points. Its count includes its share of the bonds, so a formally empty shell has one too.", "Energies are from the valence-band top, and states are counted down to −12 eV, or −17 for Ce 5d and Se 4p. A shell may have gaps between its marks, so its centre is a mean and needn't be a level. Weight in a distant band can pull a mark far out, and the centre too.", "The shares of the highest filled and the lowest empty state are means over any states that are degenerate with them. Those within 0.3 eV can differ, since a flatter band nearby can outweigh that state.", "The rest of the states lies in shells that aren't named, such as most elements' outer s, or in no orbital, as between the atoms. Most metals' empty p shells aren't projected on, so their neighbours' counts and shares take in part of that weight.", "The empty d shell of Sr is projected on for the shares, and not for the counts.", "The d shells of Sr and Ce are wide enough to take in part of the neighbours' states, so their weight in the filled states can be too high.", "These states are calculated without spin–orbit coupling, which would split Ce 4f and Se 4p.", "The remaining notes are on the crystal's structure and ground state.", "r²SCAN leaves the 4f electron of trivalent Ce at the Fermi level, which can make an insulator a metal. A partly filled 4f shell has several states in r²SCAN, and a calculation can end in one that is up to 0.1 eV per atom above the lowest.", "r²SCAN puts Cu's and Ag's filled d levels too high, so such a compound's gap is typically 0.6 to 1.1 eV too narrow, and can close."], "caution": "The crystal's structure or ground state is in some doubt; see the notes after the results.", "values": {"filled_shells": {"Ce 5d": {"electrons_per_atom": 2.2, "centre_eV": null, "lower_mark_eV": null, "upper_mark_eV": -1.2}, "Ce 4f": {"electrons_per_atom": 1.1, "centre_eV": -1.06, "lower_mark_eV": -2.8, "upper_mark_eV": -0.3}, "Cu 3d": {"electrons_per_atom": 9.7, "centre_eV": -2.02, "lower_mark_eV": -3.4, "upper_mark_eV": -0.7}, "Se 4p": {"electrons_per_atom": 4.9, "centre_eV": -2.68, "lower_mark_eV": -4.3, "upper_mark_eV": -0.8}}, "shares_within_0.3_eV_of_the_valence_band_top_percent": {"Se 4p": 46, "Cu 3d": 34, "Ce 4f": 11, "Sr 4d": 3, "Ce 5d": 2, "the rest": 3}, "shares_within_0.3_eV_of_the_conduction_band_bottom_percent": {"Ce 4f": 96, "Se 4p": 2, "Ce 5d": 1, "Cu 3d": 1}, "shares_of_the_highest_filled_state_percent": {"Se 4p": 50, "Cu 3d": 32, "Ce 4f": 15, "Sr 4d": 2, "the rest": 1}, "shares_of_the_lowest_empty_state_percent": {"Ce 4f": 99, "the rest": 1}}, "structure": {"cell": {"a": 13.608, "b": 4.159, "c": 9.675, "beta": 115.54}, "sites": [["Sr", "4i", 0.1707, 0, 0.6946], ["Ce", "2a", 0, 0, 0], ["Cu", "4i", 0.4431, 0, 0.7078], ["Se", "2d", 0, 0.5, 0.5], ["Se", "4i", 0.1574, 0, 0.3119], ["Se", "4i", 0.3805, 0, 0.0714]], "relaxed_in": "r²SCAN", "starting_structure": "a guess, made by putting other elements into another crystal's structure, and relaxing or resizing it with learned potentials"}, "ground_state": {"method": "r²SCAN", "program": "our DFT code", "energy_above_hull_meV_per_atom": 0, "magnetic_order": "none"}, "notes_on_the_results": {"notes": ["Part of Ce 5d lies far down, among the s bands, which pull its lower mark down to −11.7 eV, and can pull its centre too, which comes out at −3.76 eV, so neither is given as a value.", "The remaining notes are on the crystal's structure and ground state.", "Its Ce comes out tetravalent, with no moment, which is doubtful in a compound without N, O, F or Cl: in our tests Ce was trivalent in all 30 such compounds that had a gap and a measured structure, though most of their formulas ask for that. So the real crystal, if it exists, may have moments on Ce, and then a narrower gap or none, whatever the method's usual error."]}, "run_times": {"this_property": ["Our DFT code, r²SCAN single point with density of states, 2 runs (10 atoms, 8×8×8 k-mesh, 15×15×15 k-mesh for the density of states): 97 to 98 s each on 16 vCPUs (AMD EPYC).", "Of these, the runs added for the analysis of the shells (methods run: r²SCAN) used 26 vCPU-minutes.", "Of these, the runs added for the analysis of the band edges (methods run: r²SCAN) used 26 vCPU-minutes.", "A calculation may also rest on runs that weren't added for it."]}}